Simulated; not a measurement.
{"material": "Li2PtGa", "structure_type": "space group F-43m", "space_group": "F-43m (216)", "method": "Plane-wave PAW DFT, on a perfect, fully ordered crystal. r²SCAN, PBEsol and RPBE each relaxed it at 0 K within its space group, and searched its primitive cell for a lower electronic or magnetic state. Each keeps its own lattice. The main method is r²SCAN, whose lattice and moments any further method takes, with no such search. Spin–orbit coupling is left out unless it's named. The values are thermal means at 295 K over the interpolated bands' Fermi surface, of both spins. ρλ is the resistivity times the mean free path if every state has the same path, and at equal specularity and reflection a lower one usually means that walls and grain boundaries cost less. Its mean is that of the mean conductivity. The ballistic conductance is per area of the named plane. Sheets are counted in the double-zone scheme where the space group sticks bands together. These values have no lab check of their own.", "conventional_cell_by_method": {"r²SCAN": {"a_A": 6.0133}, "PBEsol": {"a_A": 5.9886}, "RPBE": {"a_A": 6.1318}}, "primitive_cell_in_r²SCAN": {"vectors_A": [[0.0, 3.0067, 3.0067], [3.0067, 0.0, 3.0067], [3.0067, 3.0067, 0.0]], "fractional_sites": [["Li", 0.0, 0.0, 0.0], ["Li", 0.25, 0.25, 0.25], ["Pt", 0.5, 0.5, 0.5], ["Ga", 0.75, 0.75, 0.75]]}, "by_method": {"r²SCAN": {"rho_lambda_1e-16_ohm_m2": 8.62, "ballistic_conductance_1e15_S_m2": {"(001)": 0.902, "(110)": 0.855, "(111)": 0.85, "mean over all planes": 0.87}, "area_of_both_spins_per_A2": 35.5, "mean_speed_1e5_m_s": 10.1, "states_per_eV_and_atom": 0.329}, "PBEsol": {"rho_lambda_1e-16_ohm_m2": 8.53, "ballistic_conductance_1e15_S_m2": {"(001)": 0.911, "(110)": 0.865, "(111)": 0.858, "mean over all planes": 0.879}, "area_of_both_spins_per_A2": 35.9, "mean_speed_1e5_m_s": 9.62, "states_per_eV_and_atom": 0.343}, "RPBE": {"rho_lambda_1e-16_ohm_m2": 9.02, "ballistic_conductance_1e15_S_m2": {"(001)": 0.863, "(110)": 0.816, "(111)": 0.815, "mean over all planes": 0.831}, "area_of_both_spins_per_A2": 33.9, "mean_speed_1e5_m_s": 9.25, "states_per_eV_and_atom": 0.361}, "r²SCAN with spin–orbit coupling": {"rho_lambda_1e-16_ohm_m2": 8.95, "ballistic_conductance_1e15_S_m2": {"(001)": 0.863, "(110)": 0.825, "(111)": 0.825, "mean over all planes": 0.838}, "area_of_both_spins_per_A2": 34.1, "mean_speed_1e5_m_s": 9.76, "states_per_eV_and_atom": 0.323}, "LAK": {"rho_lambda_1e-16_ohm_m2": 8.59, "ballistic_conductance_1e15_S_m2": {"(001)": 0.905, "(110)": 0.859, "(111)": 0.852, "mean over all planes": 0.873}, "area_of_both_spins_per_A2": 35.6, "mean_speed_1e5_m_s": 10.3, "states_per_eV_and_atom": 0.322}, "TASK": {"rho_lambda_1e-16_ohm_m2": 8.71, "ballistic_conductance_1e15_S_m2": {"(001)": 0.893, "(110)": 0.847, "(111)": 0.843, "mean over all planes": 0.861}, "area_of_both_spins_per_A2": 35.1, "mean_speed_1e5_m_s": 10.7, "states_per_eV_and_atom": 0.305}, "HSE06": {"rho_lambda_1e-16_ohm_m2": 8.5, "ballistic_conductance_1e15_S_m2": {"(001)": 0.915, "(110)": 0.867, "(111)": 0.866, "mean over all planes": 0.883}, "area_of_both_spins_per_A2": 36.0, "mean_speed_1e5_m_s": 11.3, "states_per_eV_and_atom": 0.293}}, "mean_rho_lambda": {"range_across_methods_as_percent_of_their_mean": 6.1, "over_copper's_in_the_same_functional": {"r²SCAN": 1.31, "PBEsol": 1.31, "RPBE": 1.3, "r²SCAN with spin–orbit coupling": 1.36, "LAK": 1.3, "TASK": 1.33, "HSE06": 1.29}}, "sheets_in_r²SCAN_at_0_K_with_at_least_1_percent_of_the_area": [{"copies": 1, "form": "open", "percent_of_the_area": 47.0, "mean_speed_1e5_m_s": 10.3}, {"copies": 1, "form": "open", "percent_of_the_area": 33.0, "mean_speed_1e5_m_s": 7.11}, {"copies": 1, "form": "closed, around holes", "percent_of_the_area": 20.0, "mean_speed_1e5_m_s": 14.1}], "percent_of_the_projected_states_within_0.1_eV_of_the_Fermi_level_in_r²SCAN": {"Li s": 6, "Li p": 4, "Pt s": 4, "Pt p": 4, "Pt d": 24, "Ga s": 5, "Ga p": 53}, "run_times": ["r²SCAN relaxation of the crystal, with a search for lower electronic states, in the DFT code (4 atoms): 26 s on 32 vCPUs (AMD EPYC).", "PBEsol relaxation of the crystal, with a search for lower electronic states, in the DFT code (4 atoms): 17 s on 32 vCPUs (AMD EPYC).", "RPBE relaxation of the crystal, with a search for lower electronic states, in the DFT code (4 atoms): 28 s on 32 vCPUs (AMD EPYC 9755).", "r²SCAN Fermi surface, in the DFT code (4 atoms): 29 s on 16 vCPUs (Intel Xeon Platinum 8488C).", "PBEsol Fermi surface, in the DFT code (4 atoms): 6 s on 16 vCPUs (Intel Xeon 6975P-C).", "RPBE Fermi surface, in the DFT code (4 atoms): 16 s on 16 vCPUs (Intel Xeon).", "r²SCAN with spin–orbit coupling Fermi surface, in the DFT code (4 atoms): 32 s on 16 vCPUs (Intel Xeon).", "LAK Fermi surface, in the DFT code (4 atoms): 10 s on 16 vCPUs (Intel Xeon 6975P-C).", "TASK Fermi surface, in the DFT code (4 atoms): 11 s on 16 vCPUs (Intel Xeon).", "HSE06 Fermi surface, in the DFT code (4 atoms): 18 s on 16 vCPUs (Intel Xeon)."]}